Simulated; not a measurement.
{"property": "local vibrational modes of a defect", "host": "wurtzite GaN", "formula": "GaN", "defect": "Fe on a site of Ga paired with an interstitial N", "symbol": "Fe_Ga–N_i", "charge": "-1", "space_group_of_the_host": "P6_3mc", "series": ["Local modes of an interstitial N paired with another defect, in wurtzite GaN", "Local modes of Fe_Ga–N_i in wurtzite GaN, by charge", "Local modes of Fe_Ga–N_i(-1) across hosts"], "method": "Every value is calculated by DFT, and not measured, in the plane-wave PAW program VASP 6.6.1, and is in the meta-GGA r²SCAN unless it's under another method's name. The cell has 72 sites, on the lattice of r²SCAN in our DFT code, with one mean-value k-point, a cutoff of 500 eV and the PAW files Fe_pv, Ga_d_GW and N_GW_new. Its charge has a uniform background, and its forces no correction for that. Each run began with a rough one in PBEsol, from neutral atoms, whose mismatch in charge can set off a BRMIX warning there. The form and spin that it starts from were the lowest at this charge in HSE06, in a search of many sites, shapes and spins in our DFT code, on an earlier build, in which this charge is stable for some Fermi levels. That leaves out states whose carrier spreads into the host's bands. Such a search misses a lower form in about 4% of cases. r²SCAN relaxed that start, and moved the light atom (N#1) by ±0.02 Å along three axes. The other force constants began as the perfect supercell's in r²SCAN, with guessed springs for new bonds. Those that a local mode needs were then calculated, by further moves along it, until at least 95% of it lay along calculated moves. That analysis is by our own code. To compare methods, the screened hybrid HSE06 and the GGAs PBEsol and RPBE were each set to relax the defect in that cell, and to move it there along the highest of those modes, up to three (only the highest of a degenerate set), allowing for a small change in their shape. As a check, r²SCAN did the same in a larger cell, of 156 sites. All keep that one lattice. Each method's own would change its values. There is no dispersion term, spin–orbit coupling, temperature or zero-point expansion of the lattice.", "lab_check": "For modes of heavier atoms, r²SCAN passed a check against 45 measured lines in semiconductors, with none in an oxide. It found no mode for one. Its harmonic values of the rest were 2.0% off on average and 9% at worst, and its changes between defects in one host were 8% off, with the right sign in 269 of the 270 that were over 3%. HSE06 was about 2% off, and PBEsol and RPBE 3 to 4% too low. Over both H and heavier atoms, 45 isotope shifts were 4.6% off. Most of the measured lines were read in abstracts, reviews and tables, and no mode in a gap of the host's bands was among them.", "known_error": "In 95 defects in oxides, nitrides and other crystals with wide gaps, a cell of about twice this size changed local modes by 0.5% on average and 2.6% at most, but for one that relaxed otherwise. A 2×2×2 k-mesh changed those of about 120 defects by 0.2% on average and 3% at most. Harder PAW files at 950 eV changed 115 defects' modes by 0.5% on average and 7% at most. Moving every atom changed three defects' by at most 0.2%. A mode near a band's edge can count as local in one cell and not in another, and one can be missed if it's weakly localised, above all in a gap, or if it lies mostly on a displaced neighbour. Under 1,000 cm⁻¹ HSE06's values, which come from its forces, are now and then rough. ", "definitions": "A local mode here lies outside the perfect crystal's phonon bands (over 1% above their top, or in a gap and 2.5% clear of them), and has at least 30% of its kinetic energy on the light atoms and their neighbours. The defect's other atoms may have modes of their own, which are given apart, and only where they were calculated and lie over 2% above the bands. The point group is that of the atoms within about 3 Å of the defect, to 0.05 Å. Modes that it makes degenerate are given as one, at their mean, since the cell's shape and its k-points can split them, and can lower the point group too. Wavenumbers are harmonic unless they're called anharmonic, and are for each element's commonest isotope. Whether a mode shows in infrared absorption or Raman scattering isn't calculated. A light atom's force constants and own wavenumbers are with every other atom held, along its three principal axes, and aren't lines of a spectrum. Its quartiles are those of the wavenumbers among which its kinetic energy along that axis is shared once all atoms move. Inside the host's bands these are rough, since they rest mostly on the perfect crystal's force constants, and are no sharp lines. A small v is a vacancy.", "structure_in_r²SCAN": {"shape": "One Fe lies on a 4-fold site of Ga, with 5 N at 1.89 to 2.09 Å. One N lies 0.79 Å from a 4-fold site of N, with 1 N at 1.40 Å, 2 Ga at 1.86 to 2.05 Å and 1 Fe at 1.89 Å. Those two atoms are 1.89 Å apart. Of the host's other atoms, these have drawn apart: N–Ga from 1.95 to 2.91 Å.", "point_group": "Cs", "atoms_Å": {"N#1": "0.000 0.000 0.000", "N#2": "-1.402 0.023 -0.013", "Ga#3": "1.088 1.219 0.898", "Fe#4": "-0.720 -1.606 0.687", "Ga#5": "-0.723 0.213 -1.903", "N#6": "-4.040 0.274 0.189", "N#7": "2.623 0.266 0.194"}, "largest_force_left_eV/Å": 0.004}, "electrons_in_r²SCAN": {"net_spin_μB": 3, "moments_in_the_atoms'_spheres_μB": {"N#1": -0.06, "N#2": -0.06, "Fe#4": 2.75}, "least_gap_within_one_spin_at_the_k_point_eV": 1.19, "energies_of_other_net_spins_above_it_unrelaxed_eV": {"1 μB": 0.71, "5 μB": 0.75}}, "top_of_the_host's_phonon_bands_in_r²SCAN": "742 cm⁻¹, from the force constants of a perfect cell of 156 sites. Those lack the long-range field of the longest longitudinal optical waves, which may lie higher, or in a gap. Without that field a gap among the optical bands can also close, and a mode in it then isn't listed.", "local_modes": [{"r²SCAN_wavenumber_cm⁻¹": 1141, "degeneracy": 1, "lies": "54% above the host's phonon bands", "motion": "It mainly stretches N#2–N#1.", "shares_of_its_kinetic_energy": {"N#1": 0.49, "N#2": 0.49}, "moves_for_a_longest_of_1": {"N#1": "0.97 0.23 0.11", "N#2": "-0.96 0.25 0.09", "Fe#4": "0.00 -0.05 0.02", "N#6": "0.06 0.00 -0.01", "N#7": "-0.06 0.00 -0.01"}, "changes_of_bonds_with_those_moves": {"N#1–N#2": 1.93, "N#1–Ga#3": -0.8, "N#1–Fe#4": 0.58, "N#1–Ga#5": 0.44}, "direction_of_N#1's_move": "84° from the c axis", "isotopes_in_r²SCAN": [{"change": "¹⁵N in place of ¹⁴N at N#1", "wavenumber_cm⁻¹": 1123, "shift_cm⁻¹": -18.5}, {"change": "¹⁵N in place of ¹⁴N at N#2", "wavenumber_cm⁻¹": 1123, "shift_cm⁻¹": -18.3}], "by_method_cm⁻¹": {"r²SCAN": 1141, "HSE06": 1213, "PBEsol": 1125, "RPBE": 1107, "r²SCAN in the larger cell": 1146}, "methods'_range_as_%_of_their_mean": 9.3}, {"r²SCAN_wavenumber_cm⁻¹": 770, "degeneracy": 1, "lies": "4% above the host's phonon bands, but so near them that the longest longitudinal optical waves, which the cell lacks, may reach it", "shares_of_its_kinetic_energy": {"N#2": 0.29, "N#1": 0.28, "N#7": 0.14, "N#6": 0.09}, "moves_for_a_longest_of_1": {"N#1": "-0.60 -0.75 -0.26", "N#2": "-0.61 0.72 0.31", "Ga#3": "0.04 0.07 0.06", "Fe#4": "0.08 0.01 0.00", "N#6": "0.51 -0.18 -0.11", "N#7": "0.65 0.24 0.18"}, "changes_of_bonds_with_those_moves": {"N#1–Ga#3": 1.07, "N#1–Fe#4": -0.81, "N#1–Ga#5": -0.38}, "direction_of_N#1's_move": "75° from the c axis", "isotopes_in_r²SCAN": [{"change": "¹⁵N in place of ¹⁴N at N#1", "wavenumber_cm⁻¹": 763, "shift_cm⁻¹": -6.7}], "by_method_cm⁻¹": {"r²SCAN": 770, "HSE06": 773, "PBEsol": 745, "RPBE": 752, "r²SCAN in the larger cell": 770}, "methods'_range_as_%_of_their_mean": 3.6}, {"r²SCAN_wavenumber_cm⁻¹": 468, "degeneracy": 1, "lies": "in the gap between the host's phonon bands, from 342 to 538 cm⁻¹", "shares_of_its_kinetic_energy": {"N#1": 0.4, "N#2": 0.27, "Fe#4": 0.04}, "moves_for_a_longest_of_1": {"N#1": "0.49 0.05 -0.87", "N#2": "0.44 -0.11 0.68", "Ga#3": "-0.02 0.05 0.08", "Fe#4": "-0.16 -0.02 0.01", "Ga#5": "-0.07 0.00 0.01", "N#6": "0.12 0.00 0.02", "N#7": "0.12 0.00 -0.02"}, "changes_of_bonds_with_those_moves": {"N#1–Ga#3": 0.16, "N#1–Fe#4": 0.63, "N#1–Ga#5": -0.62}, "direction_of_N#1's_move": "29° from the c axis", "isotopes_in_r²SCAN": [{"change": "¹⁵N in place of ¹⁴N at N#1", "wavenumber_cm⁻¹": 461, "shift_cm⁻¹": -6.8}, {"change": "¹⁵N in place of ¹⁴N at N#2", "wavenumber_cm⁻¹": 463, "shift_cm⁻¹": -4.7}], "by_method_cm⁻¹": {"r²SCAN": 468, "HSE06": 471, "PBEsol": 454, "RPBE": 459, "r²SCAN in the larger cell": 469}, "methods'_range_as_%_of_their_mean": 3.5}], "light_atoms_in_r²SCAN": [{"atom": "N#1", "neighbours_Å": {"N#2": 1.402, "Ga#3": 1.864, "Fe#4": 1.889, "Ga#5": 2.047}, "principal_axes": [{"axis": "-0.91 -0.40 -0.14", "force_constant_eV/Å²": 42.3, "own_wavenumber_cm⁻¹": 906, "quartiles_cm⁻¹": [710, 770, 1140]}, {"axis": "-0.40 0.69 0.60", "force_constant_eV/Å²": 15.4, "own_wavenumber_cm⁻¹": 547, "quartiles_cm⁻¹": [470, 540, 610]}, {"axis": "0.14 -0.60 0.79", "force_constant_eV/Å²": 11.5, "own_wavenumber_cm⁻¹": 473, "quartiles_cm⁻¹": [280, 470, 580]}]}], "bonds_by_method_Å": {"N#1–N#2": {"r²SCAN": 1.402, "HSE06": 1.383, "PBEsol": 1.401, "RPBE": 1.413, "r²SCAN in the larger cell": 1.401}}, "host_crystal": {"primitive_cell_Å": ["3.1839 0.0000 0.0000", "-1.5920 2.7574 0.0000", "0.0000 0.0000 5.1846"], "supercell_matrices": {"72 sites": [[-2, 1, 1], [2, -1, 1], [3, 3, 1]]}}, "run_times": ["r²SCAN relaxation, force constants and local modes, in VASP, in the small cell (73 atoms): 16,788 s on 16 vCPUs (Intel Xeon).", "HSE06 relaxation and displacements, in VASP, in the small cell (73 atoms): 15,097 s on 32 vCPUs (AMD EPYC).", "PBEsol relaxation and displacements, in VASP, in the small cell (73 atoms): 1,357 s on 16 vCPUs (AMD EPYC).", "RPBE relaxation and displacements, in VASP, in the small cell (73 atoms): 1,310 s on 16 vCPUs (Intel Xeon).", "r²SCAN relaxation and displacements, in VASP, in the main cell (157 atoms): 12,875 s on 32 vCPUs (AMD EPYC).", "r²SCAN single point at another spin, in VASP, in the small cell, 2 runs (73 atoms): 165 to 388 s each on 16 vCPUs (AMD EPYC)."]}